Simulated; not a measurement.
{"material": "amorphous Si₁₈Ge₁₂Te₃₉.₉Se₃₀.₁", "family": "chalcogenide glasses", "design": {"Ge": 12, "As": 0, "Sb": 0, "Si": 18, "Ga": 0, "chalcogens": {"Te": 57, "Se": 43}}, "nominal_atomic_percent": {"Si": 18, "Ge": 12, "Te": 39.9, "Se": 30.1}, "method": "One small cell of this glass, which a learned potential quenched from the melt. r²SCAN-D3 in the DFT code relaxed the atoms without spin, in a cell whose volume the potential had set, and HSE06 was run on the result. A gap lies between a cell's highest filled and lowest empty levels at Γ. The gap without tail states leaves about four orbitals per hundred atoms out of each band. The formation energy is from the elements' crystals, with no correction. The quench is many orders of magnitude faster than any real melt's, and the glass has no hydrogen or pores, so a deposited film may be denser or lighter. This composition may crystallise or unmix when it is really melted. In tests r²SCAN-D3 lowered the potential's resting cells by 20 to 75 meV/atom, so the potential's structures are approximate.", "check_against_measurements": "None of these values has been checked against measurements.", "atoms_in_the_cell": {"Ge": 10, "Se": 24, "Si": 14, "Te": 32}, "shows_crystalline_order": false, "formation_energy_ev_per_atom": -0.12, "r2scan_gap_ev": 0.713, "r2scan_gap_without_tail_states_ev": 1.383, "hse06_gap_ev": 1.093, "hse06_gap_without_tail_states_ev": 1.813, "relaxation": {"converged": true, "steps": 28, "energy_change_ev": -1.996, "largest_force_left_ev_per_angstrom": 0.047}, "structure_from_the_learned_potential": {"cubic_cell_side_angstrom": 14.062, "positions_angstrom": {"Ge": [[12.657, 7.704, 12.439], [5.451, 2.273, 5.023], [13.652, 0.563, 4.543], [0.316, 8.407, 10.706], [1.53, 7.943, 0.97], [8.185, 10.146, 6.133], [4.104, 13.147, 12.527], [3.139, 1.385, 5.342], [5.201, 10.235, 14.015], [13.942, 5.368, 3.098]], "Se": [[12.584, 1.927, 9.174], [4.788, 10.912, 11.433], [9.487, 1.439, 5.987], [9.148, 12.765, 1.498], [3.714, 7.461, 2.063], [5.478, 0.651, 10.885], [2.056, 4.904, 4.253], [9.682, 2.528, 2.365], [0.127, 1.278, 12.608], [9.34, 11.963, 5.121], [3.606, 13.291, 6.339], [7.714, 1.666, 13.602], [11.822, 13.703, 3.321], [5.627, 12.751, 0.481], [8.999, 1.757, 10.012], [6.977, 13.576, 7.673], [13.97, 13.171, 6.432], [10.539, 9.607, 2.958], [11.07, 0.73, 13.244], [2.142, 11.805, 13.668], [10.306, 4.97, 8.747], [7.597, 9.782, 13.913], [1.057, 5.385, 0.8], [13.951, 7.94, 3.344]], "Si": [[9.786, 5.886, 10.804], [2.897, 5.357, 2.197], [2.57, 10.476, 11.917], [9.436, 0.872, 0.801], [9.11, 0.736, 12.053], [10.761, 1.505, 4.083], [7.745, 12.025, 13.889], [12.165, 8.348, 1.962], [3.66, 1.926, 11.029], [0.294, 2.276, 10.577], [1.775, 12.181, 5.577], [10.842, 3.127, 10.02], [9.099, 7.895, 3.502], [8.055, 13.747, 5.669]], "Te": [[1.904, 2.89, 7.055], [8.455, 12.437, 11.5], [1.11, 4.659, 10.782], [1.766, 12.157, 3.059], [7.307, 5.739, 11.245], [4.617, 3.655, 1.482], [6.346, 2.656, 7.441], [2.042, 0.955, 9.24], [12.626, 2.899, 5.061], [6.914, 8.869, 4.27], [11.145, 4.29, 12.229], [0.84, 10.908, 10.167], [10.44, 8.285, 11.125], [11.329, 6.079, 1.179], [4.333, 8.035, 9.119], [1.746, 0.921, 3.027], [6.496, 0.24, 3.782], [3.907, 4.394, 10.611], [0.097, 7.064, 8.488], [6.687, 11.0, 8.055], [7.028, 8.113, 9.794], [2.516, 7.935, 12.213], [8.612, 6.417, 1.536], [4.286, 6.512, 6.83], [2.139, 9.8, 6.28], [6.018, 4.459, 3.716], [10.046, 8.593, 7.145], [13.575, 9.251, 6.914], [2.604, 1.733, 13.37], [12.838, 9.794, 0.007], [6.766, 5.367, 7.039], [10.183, 6.532, 5.333]]}}, "structure_relaxed_by_dft": {"cubic_cell_side_angstrom": 14.062, "positions_angstrom": {"Ge": [[12.606, 7.495, 12.203], [5.614, 2.27, 5.157], [13.582, 0.878, 4.807], [0.298, 8.443, 10.666], [1.867, 7.991, 1.066], [8.164, 10.095, 5.886], [4.27, 13.133, 12.972], [3.263, 1.559, 5.504], [5.405, 9.939, 13.81], [0.027, 5.246, 2.699]], "Se": [[12.197, 1.455, 9.337], [4.854, 11.072, 11.41], [9.531, 1.362, 6.193], [9.252, 12.838, 1.613], [4.018, 7.313, 2.278], [5.383, 1.038, 10.812], [2.009, 4.638, 4.083], [9.432, 2.564, 2.542], [0.124, 0.655, 12.306], [9.561, 11.958, 5.432], [3.614, 13.456, 6.459], [7.431, 1.659, 13.819], [11.937, 14.012, 3.362], [5.724, 12.237, 0.89], [8.665, 2.096, 10.178], [7.034, 13.311, 7.833], [13.884, 13.275, 6.518], [10.828, 9.493, 2.925], [10.834, 1.073, 13.286], [2.313, 11.622, 13.809], [10.469, 4.759, 8.469], [7.922, 9.779, 13.807], [1.518, 5.443, 0.584], [0.049, 7.688, 3.254]], "Si": [[9.883, 5.89, 10.437], [3.192, 5.235, 2.17], [2.668, 10.494, 11.902], [9.275, 0.962, 0.911], [8.843, 0.937, 12.154], [10.68, 1.66, 4.22], [7.832, 12.004, 14.052], [12.296, 8.063, 1.872], [3.507, 2.079, 10.995], [14.045, 2.07, 10.526], [1.765, 12.408, 5.657], [10.719, 3.071, 9.984], [9.123, 8.005, 3.11], [8.099, 13.653, 5.834]], "Te": [[1.828, 2.976, 7.183], [8.27, 12.632, 11.646], [0.477, 4.516, 11.003], [1.788, 12.517, 3.15], [7.446, 5.409, 11.07], [4.776, 3.402, 1.567], [5.994, 2.781, 7.689], [1.85, 1.016, 9.146], [12.456, 3.155, 5.274], [7.048, 9.243, 3.718], [11.312, 4.436, 12.006], [0.978, 10.935, 10.098], [10.466, 8.282, 10.727], [11.321, 5.696, 1.581], [4.342, 7.781, 9.299], [1.704, 1.237, 3.288], [6.526, 0.139, 3.941], [3.333, 4.496, 10.52], [0.2, 7.165, 8.321], [6.23, 10.832, 7.44], [6.612, 8.059, 10.845], [2.578, 7.96, 12.095], [8.743, 6.62, 1.063], [5.33, 7.488, 6.715], [2.098, 9.97, 6.038], [6.109, 4.472, 3.912], [9.895, 8.375, 6.92], [13.543, 9.33, 6.834], [2.261, 1.706, 13.255], [12.937, 9.454, 13.945], [7.037, 5.25, 6.85], [9.714, 6.418, 5.011]]}}, "run_times": ["a learned potential's quench at 0.5 K/ps in LAMMPS, 4 melts to a run, 4 runs (399 to 401 atoms): 3,980 to 7,188 s each on 4 vCPUs (AMD EPYC, Intel Xeon).", "a learned potential's quench of 6 small cells in LAMMPS (80 atoms): 195 s on 4 vCPUs (AMD EPYC).", "r²SCAN-D3 relaxation, 6 runs (78 to 81 atoms): 187 to 409 s each on 16 vCPUs (AMD EPYC, Intel Xeon).", "r²SCAN-D3 single point, 6 runs (78 to 81 atoms): 9 to 17 s each on 16 vCPUs (AMD EPYC).", "HSE06 single point, 6 runs (78 to 81 atoms): 42 to 107 s each on 16 vCPUs (AMD EPYC, Intel Xeon)."]}